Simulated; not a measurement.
{"series": "Thermal ALD on NiSi₂(111) with SiH4", "what_changes": "the metal's precursor", "about": "These values are gathered from the members' own records, and the series may have further members that aren't given here. A pair of members is compared in the methods that have both. The methods disagree on it if two put it in opposite orders, each by more than any stated margin, and it's otherwise too close to tell if one is within that margin. Signs are counted likewise. A percentage is null where the mean size is within the margin. Agreement between methods doesn't show that they're right.", "quantities": [{"quantity": "the lowest temperature at which the film grows, limited or not, in K", "methods_and_checks": ["Our own mean-field simulations of thermal ALD on one face of the film, every 25 °C from 50 to 650 °C, with rate constants from plane-wave DFT: rev-vdW-DF2's structures and vibrations, and each functional's single points. Doses are 10 Pa of the precursor for 2 s and 100 Pa of each co-reactant for 10 s. optB88-vdW is close kin to rev-vdW-DF2, and RPBE has no dispersion, which can give a molecule a false barrier to landing. The model has only the film's own surface and buries free carbon only where a quantity says so, so it can miss the decomposition that ends a real window. It assumes that by-products never return, so that an uphill cycle can run, that a dose of Si or B limits itself, and that just one layer of a compound film can react in a cycle, and mixes freely. It also assumes that H and a co-reactant's own species don't crowd the precursor's, though in DFT's layers they do. Many windows rest on that, so a note gives rev-vdW-DF2's value with shared crowding where it differs. Each cycle has its own list of steps, whose choice can change a carbon-bearing precursor's growth hundreds of times, and decide whether there is any. A full layer can jam, since a step's products need their whole size in it, which can give a false lack of growth. Growth can be very sensitive to those sizes: making one residue 7% smaller cut one cycle's a hundredfold, and giving fragments that differ only in H their own sizes, in place of one, moved some onsets by over 200 K, in several functionals alike. Growth counts as the film's where it's near its composition, the precursor doesn't go on depositing with its residues, and no one foreign solid stays favoured, with over one atom a nm² of its foreign elements on the face, through all the doses (in unlimited growth, the precursor's) of the last cycle, or of most of the last ones where they swing. One usually is after some dose, so a real film may be impure. Growth doesn't count as self-limited where a longer dose of the precursor, or of a co-reactant with Al or Zn, was found to raise the deposit steeply, to several layers. All four functionals put every checked deposition from a halide, a carbonyl or RuO4 too far uphill, by about half of its enthalpy's mean size, so a lack of growth, or etching, may be false even where they agree. This model missed our pass mark against published processes (70% of each outcome right, and temperatures within 50 K, better than guessing their median and 75% in order). So did an earlier version, whose cases guided its changes. It ran at its own doses, on flat faces, and is fitted to no case, but wasn't built blind to any. Growth counted, self-limited or not, at any temperature that the paper tried, unless one foreign solid stayed favoured. The figures are rev-vdW-DF2's. Its new cases are too few for a pass. Of 6 processes that grew the metal, it grew it in 3, but all of those are just old cases with one more dose. In 6 that grew an oxide or a nitride, it grew no metal, but nothing else either. For 7 precursors, its temperatures of decomposition were a mean 219 K from the published ones (42% of the absolute temperature; +162 K with its sign), or 120 K (23%; +40 K) if their carbon can become graphite, against 85 K for guessing their median. Many of the published ones are only upper bounds, and one is disputed. On the old cases, which are no test of the changes, it grew the metal in 19 of the 24 that did (RPBE in 4, and rev-vdW-DF2 in 2 if every adsorbate crowds every other), and wrongly in 3 of the 11 that didn't. It was off by 78 K (16%; +58 K) in 18 lowest reported temperatures of growth, against 47 K for guessing, and by 267 K (50%; +255 K) in 8 of decomposition, or 126 K (24%; +37 K) with graphite, against 86 K. Temperatures outside 50 to 650 °C count as those ends, and without graphite 9 of the 15 precursors didn't decompose below 650 °C. Most of the processes that grew the metal burn the ligands of Ru, Rh or Ir, and none confirms the model's growth from a chloride, or of a silicide or an aluminide. The model also missed our pass mark on published processes for Co, Cu, Ni, Pt, W and four nitrides, with no silicide or aluminide among them. They were listed beforehand, but the model was then changed after runs on closely related cycles, and a few weren't calculated. In rev-vdW-DF2 it grew the metal in 13 of 15 that did (7 if every adsorbate crowds every other, and 4 in RPBE), though two of those were only a Cu precursor's own decomposition. The count stayed at 13 until more of nitrogen's steps were added, which made it 14, but that came after these results had been seen, so the gain is no test. It grew the metal in just 2 of 12 more that had been set aside as poorer tests. It grew a conducting nitride in 2 of 10 that did, and only from 450 °C. Of 28 that gave an oxide, another nitride or nothing, it wrongly grew the conductor in 11 (4 with that crowding), and nothing in 14. With O₂ or O₃ as the only co-reactant, all 12 processes of Co, Cu, Ni and W really gave oxides, but it gave the metal in 7. It was off by a mean 122 K (23% of the absolute temperature; +89 K with its sign) in 11 lowest reported temperatures of growth, most of all on the nitrides, against 79 K for guessing their median. In 11 temperatures of decomposition, many only bounds and none on Cu or Ni, it was off by 264 K (51%; +264 K), or 135 K (26%; +84 K) with graphite, against 66 K. Those figures count as 650 °C the 2 that didn't grow below that, and the 7 that didn't decompose (1 with graphite)."], "members": [{"member": "Ni(CH2CHCH2)2", "note": "None up to 923 K in rev-vdW-DF2, r²SCAN+rVV10, optB88-vdW and RPBE. Any metal from the precursor by itself grows at this compound face's rates, though it would soon cover the face, so such growth may be false. The precursor's carbon has no sink in the model's main runs, so any that stays shuts the face, and limits the growth by assumption. A lack of deposition by the precursor alone, or a window's upper end, is therefore no sign that it's stable. In the other limit, if its carbon can also become graphite with no barrier, which may be too easy, the precursor alone first goes on depositing at 250 °C in rev-vdW-DF2. Only bare C atoms and chains become graphite, so any other fragments can jam the face, and delay that by over 100 K. At 225 °C in RPBE, where no growth is given, Ni starts to deposit within 200 more cycles, though perhaps not as the pure film. A functional was run so long at one temperature at most, so growth may start late at others too. Near or below the simulated amounts of Ni* and CH2CHCH2*, DFT's layers rebuild the face or react, so their saturation is unsure, and a real face may go on reacting."}, {"member": "Ni(CH2CHCH2)Cp", "note": "None up to 923 K in RPBE. How much of it would form wasn't calculated. Any metal from the precursor by itself grows at this compound face's rates, though it would soon cover the face, so such growth may be false. The precursor's carbon has no sink in the model's main runs, so any that stays shuts the face, and limits the growth by assumption. A lack of deposition by the precursor alone, or a window's upper end, is therefore no sign that it's stable. In the other limit, if its carbon can also become graphite with no barrier, which may be too easy, the precursor alone first goes on depositing at 550 °C in rev-vdW-DF2. Only bare C atoms and chains become graphite, so any other fragments can jam the face, and delay that by over 100 K. At 250 °C in rev-vdW-DF2; 225 °C in optB88-vdW, where no growth is given, Ni starts to deposit within 200 more cycles, though perhaps not as the pure film. A functional was run so long at one temperature at most, so growth may start late at others too. In rev-vdW-DF2 at 350 °C a dose converts or removes nearly all of the main solid in the one layer within reach, so with a deeper reach it might go on.", "rev-vdW-DF2": 923.0, "optB88-vdW": 923.0}, {"member": "Ni(CO)4", "note": "None up to 923 K in RPBE. Any metal from the precursor by itself grows at this compound face's rates, though it would soon cover the face, so such growth may be false. The precursor's carbon has no sink in the model's main runs, so any that stays shuts the face, and limits the growth by assumption. A lack of deposition by the precursor alone, or a window's upper end, is therefore no sign that it's stable. In the other limit, if its carbon can also become graphite with no barrier, which may be too easy, the precursor alone first goes on depositing at 275 °C in rev-vdW-DF2. Only bare C atoms and chains become graphite, so any other fragments can jam the face, and delay that by over 100 K. Near or below the simulated amounts of Ni*, DFT's layers rebuild the face or react, so their saturation is unsure, and a real face may go on reacting.", "optB88-vdW": 773.0}, {"member": "Ni(EtCp)2", "note": "None up to 923 K in rev-vdW-DF2, r²SCAN+rVV10, optB88-vdW and RPBE. The cycles already deposit from 773 K in r²SCAN+rVV10 (solid SiC), and only the favouring of that solid keeps this from counting. How much of it would form wasn't calculated. Any metal from the precursor by itself grows at this compound face's rates, though it would soon cover the face, so such growth may be false. The precursor's carbon has no sink in the model's main runs, so any that stays shuts the face, and limits the growth by assumption. A lack of deposition by the precursor alone, or a window's upper end, is therefore no sign that it's stable. In the other limit, if its carbon can also become graphite with no barrier, which may be too easy, the precursor alone first goes on depositing at 150 °C in rev-vdW-DF2. Only bare C atoms and chains become graphite, so any other fragments can jam the face, and delay that by over 100 K. Growth counts as self-limited at 500 to 525 °C in r²SCAN+rVV10, though it's unlimited at a lower temperature. Only thresholds tell the two apart, so it may still rise in step with the dose. At 100 °C in optB88-vdW, where no growth is given, Ni starts to deposit within 200 more cycles, though perhaps not as the pure film. A functional was run so long at one temperature at most, so growth may start late at others too. Near or below the simulated amounts of Ni*, DFT's layers rebuild the face or react, so their saturation is unsure, and a real face may go on reacting."}, {"member": "Ni(Me-amd)2", "note": "None up to 923 K in rev-vdW-DF2, r²SCAN+rVV10, optB88-vdW and RPBE. The cycles already deposit from 673 K in r²SCAN+rVV10 (solid C), and only the favouring of that solid keeps this from counting. How much of it would form wasn't calculated. Any metal from the precursor by itself grows at this compound face's rates, though it would soon cover the face, so such growth may be false. As the precursor lands, a ligand already lets go of much of its hold on the metal, so its binding includes that, and its first barriers aren't those of the whole molecule. Whether a search finds such a form is partly chance, and can make similar precursors' binding differ by over 2 eV. The precursor's carbon has no sink in the model's main runs, so any that stays shuts the face, and limits the growth by assumption. A lack of deposition by the precursor alone, or a window's upper end, is therefore no sign that it's stable. In the other limit, if its carbon can also become graphite with no barrier, which may be too easy, the precursor alone first goes on depositing at 325 °C in rev-vdW-DF2. Only bare C atoms and chains become graphite, so any other fragments can jam the face, and delay that by over 100 K. In rev-vdW-DF2 at 400 °C a dose converts or removes nearly all of the main solid in the one layer within reach, so with a deeper reach it might go on. Near or below the simulated amounts of Ni*, DFT's layers rebuild the face or react, so their saturation is unsure, and a real face may go on reacting."}, {"member": "Ni(PF3)4", "note": "None up to 923 K in rev-vdW-DF2, r²SCAN+rVV10, optB88-vdW and RPBE."}, {"member": "Ni(acac)2", "note": "None up to 923 K in rev-vdW-DF2, r²SCAN+rVV10, optB88-vdW and RPBE. The precursor's carbon has no sink in the model's main runs, so any that stays shuts the face, and limits the growth by assumption. A lack of deposition by the precursor alone, or a window's upper end, is therefore no sign that it's stable. In the other limit, if its carbon can also become graphite with no barrier, which may be too easy, the precursor alone still stops up to 650 °C in rev-vdW-DF2. Other residues, or fragments that don't reach bare C, can still shut the face, so that is no sign of stability either. Near or below the simulated amounts of O*, DFT's layers rebuild the face or react, so their saturation is unsure, and a real face may go on reacting."}, {"member": "Ni(dmap)2", "note": "None up to 923 K in rev-vdW-DF2, r²SCAN+rVV10, optB88-vdW and RPBE. The cycles already deposit from 873 K in rev-vdW-DF2 (solid SiO2), 923 K in r²SCAN+rVV10 (solid SiO2) and 848 K in optB88-vdW (solid SiO2), and only the favouring of that solid keeps this from counting. How much of it would form wasn't calculated. Any metal from the precursor by itself grows at this compound face's rates, though it would soon cover the face, so such growth may be false. The precursor's carbon has no sink in the model's main runs, so any that stays shuts the face, and limits the growth by assumption. A lack of deposition by the precursor alone, or a window's upper end, is therefore no sign that it's stable. In the other limit, if its carbon can also become graphite with no barrier, which may be too easy, the precursor alone still stops up to 650 °C in rev-vdW-DF2. Other residues, or fragments that don't reach bare C, can still shut the face, so that is no sign of stability either. Near or below the simulated amounts of O*, DFT's layers rebuild the face or react, so their saturation is unsure, and a real face may go on reacting."}, {"member": "Ni(iPr-amd)2", "note": "None up to 923 K in rev-vdW-DF2, r²SCAN+rVV10, optB88-vdW and RPBE. How much of it would form wasn't calculated. Any metal from the precursor by itself grows at this compound face's rates, though it would soon cover the face, so such growth may be false. As the precursor lands, a ligand already lets go of much of its hold on the metal, so its binding includes that, and its first barriers aren't those of the whole molecule. Whether a search finds such a form is partly chance, and can make similar precursors' binding differ by over 2 eV. The precursor's carbon has no sink in the model's main runs, so any that stays shuts the face, and limits the growth by assumption. A lack of deposition by the precursor alone, or a window's upper end, is therefore no sign that it's stable. Only bare C atoms and chains become graphite, so any other fragments can jam the face, and delay that by over 100 K."}, {"member": "Ni(iPr-dad)2", "note": "None up to 923 K in r²SCAN+rVV10, optB88-vdW and RPBE. With shared crowding, none. How much of it would form wasn't calculated. Any metal from the precursor by itself grows at this compound face's rates, though it would soon cover the face, so such growth may be false. The precursor's carbon has no sink in the model's main runs, so any that stays shuts the face, and limits the growth by assumption. A lack of deposition by the precursor alone, or a window's upper end, is therefore no sign that it's stable. In the other limit, if its carbon can also become graphite with no barrier, which may be too easy, the precursor alone first goes on depositing at 400 °C in rev-vdW-DF2. Only bare C atoms and chains become graphite, so any other fragments can jam the face, and delay that by over 100 K.", "rev-vdW-DF2": 898.0}, {"member": "Ni(tmeda)Cl2", "note": "None up to 923 K in RPBE. With shared crowding, 823 K. Any metal from the precursor by itself grows at this compound face's rates, though it would soon cover the face, so such growth may be false. The precursor's carbon has no sink in the model's main runs, so any that stays shuts the face, and limits the growth by assumption. A lack of deposition by the precursor alone, or a window's upper end, is therefore no sign that it's stable. In the other limit, if its carbon can also become graphite with no barrier, which may be too easy, the precursor alone first goes on depositing at 575 °C in rev-vdW-DF2. Only bare C atoms and chains become graphite, so any other fragments can jam the face, and delay that by over 100 K. Each functional takes free Ni(tmeda)Cl2 at its own lowest spin, with 0 unpaired electrons in rev-vdW-DF2, but 2 in r²SCAN+rVV10 and 2 in RPBE. On the face they all began from rev-vdW-DF2's spin, so one that favours another may bind it too weakly, by up to several tenths of an eV. Growth counts as self-limited at 650 °C in RPBE, though it's unlimited at a lower temperature. Only thresholds tell the two apart, so it may still rise in step with the dose. Near or below the simulated amounts of Ni* and Cl*, DFT's layers rebuild the face or react, so their saturation is unsure, and a real face may go on reacting.", "rev-vdW-DF2": 773.0, "optB88-vdW": 848.0}, {"member": "NiCl2", "note": "None up to 923 K in RPBE. With shared crowding, none. For this halide the functionals may err downhill. rev-vdW-DF2's enthalpy of NiCl2(g) → Ni(s) + Cl2(g) at 25 °C is 0.29 eV, 63% under CCSD(T)'s 0.78 (which uses the metal's measured sublimation), and optB88-vdW's is near it. So their growth, above all by the precursor alone, may be false or begin too cold. Any metal from the precursor by itself grows at this compound face's rates, though it would soon cover the face, so such growth may be false. In rev-vdW-DF2 NiCl2's dose is over 10,000 times its vapour pressure at 50 to 275 °C, so it would probably just condense there. The model doesn't let it, so any growth there may be false. At 200 °C in r²SCAN+rVV10, where no growth is given, Ni starts to deposit within 200 more cycles, though perhaps not as the pure film. A functional was run so long at one temperature at most, so growth may start late at others too. In rev-vdW-DF2 at 275 to 400 °C a dose converts or removes nearly all of the main solid in the one layer within reach, so with a deeper reach it might go on. Near or below the simulated amounts of Ni* and Cl*, DFT's layers rebuild the face or react, so their saturation is unsure, and a real face may go on reacting.", "rev-vdW-DF2": 848.0, "r²SCAN+rVV10": 673.0, "optB88-vdW": 873.0}, {"member": "NiCp(NO)", "note": "None up to 923 K in rev-vdW-DF2, r²SCAN+rVV10, optB88-vdW and RPBE. The cycles already deposit from 898 K in r²SCAN+rVV10 (solid SiC), and only the favouring of that solid keeps this from counting. How much of it would form wasn't calculated. Any metal from the precursor by itself grows at this compound face's rates, though it would soon cover the face, so such growth may be false. The precursor's carbon has no sink in the model's main runs, so any that stays shuts the face, and limits the growth by assumption. A lack of deposition by the precursor alone, or a window's upper end, is therefore no sign that it's stable. In the other limit, if its carbon can also become graphite with no barrier, which may be too easy, the precursor alone still stops up to 650 °C in rev-vdW-DF2. Other residues, or fragments that don't reach bare C, can still shut the face, so that is no sign of stability either. Near or below the simulated amounts of N* and O*, DFT's layers rebuild the face or react, so their saturation is unsure, and a real face may go on reacting."}, {"member": "NiCp2", "note": "None up to 923 K in RPBE. With shared crowding, none. How much of it would form wasn't calculated. Any metal from the precursor by itself grows at this compound face's rates, though it would soon cover the face, so such growth may be false. The precursor's carbon has no sink in the model's main runs, so any that stays shuts the face, and limits the growth by assumption. A lack of deposition by the precursor alone, or a window's upper end, is therefore no sign that it's stable. In the other limit, if its carbon can also become graphite with no barrier, which may be too easy, the precursor alone first goes on depositing at 625 °C in rev-vdW-DF2. Only bare C atoms and chains become graphite, so any other fragments can jam the face, and delay that by over 100 K. In rev-vdW-DF2 at 400 °C a dose converts or removes nearly all of the main solid in the one layer within reach, so with a deeper reach it might go on.", "rev-vdW-DF2": 923.0, "optB88-vdW": 923.0}]}, {"quantity": "the lowest temperature at which the precursor by itself goes on depositing its metal, or a carbide, nitride, oxide or phosphide of it, in K", "methods_and_checks": ["Our own mean-field simulations of thermal ALD on one face of the film, every 25 °C from 50 to 650 °C, with rate constants from plane-wave DFT: rev-vdW-DF2's structures and vibrations, and each functional's single points. Doses are 10 Pa of the precursor for 2 s and 100 Pa of each co-reactant for 10 s. optB88-vdW is close kin to rev-vdW-DF2, and RPBE has no dispersion, which can give a molecule a false barrier to landing. The model has only the film's own surface and buries free carbon only where a quantity says so, so it can miss the decomposition that ends a real window. It assumes that by-products never return, so that an uphill cycle can run, that a dose of Si or B limits itself, and that just one layer of a compound film can react in a cycle, and mixes freely. It also assumes that H and a co-reactant's own species don't crowd the precursor's, though in DFT's layers they do. Many windows rest on that, so a note gives rev-vdW-DF2's value with shared crowding where it differs. Each cycle has its own list of steps, whose choice can change a carbon-bearing precursor's growth hundreds of times, and decide whether there is any. A full layer can jam, since a step's products need their whole size in it, which can give a false lack of growth. Growth can be very sensitive to those sizes: making one residue 7% smaller cut one cycle's a hundredfold, and giving fragments that differ only in H their own sizes, in place of one, moved some onsets by over 200 K, in several functionals alike. Growth counts as the film's where it's near its composition, the precursor doesn't go on depositing with its residues, and no one foreign solid stays favoured, with over one atom a nm² of its foreign elements on the face, through all the doses (in unlimited growth, the precursor's) of the last cycle, or of most of the last ones where they swing. One usually is after some dose, so a real film may be impure. Growth doesn't count as self-limited where a longer dose of the precursor, or of a co-reactant with Al or Zn, was found to raise the deposit steeply, to several layers. All four functionals put every checked deposition from a halide, a carbonyl or RuO4 too far uphill, by about half of its enthalpy's mean size, so a lack of growth, or etching, may be false even where they agree. This model missed our pass mark against published processes (70% of each outcome right, and temperatures within 50 K, better than guessing their median and 75% in order). So did an earlier version, whose cases guided its changes. It ran at its own doses, on flat faces, and is fitted to no case, but wasn't built blind to any. Growth counted, self-limited or not, at any temperature that the paper tried, unless one foreign solid stayed favoured. The figures are rev-vdW-DF2's. Its new cases are too few for a pass. Of 6 processes that grew the metal, it grew it in 3, but all of those are just old cases with one more dose. In 6 that grew an oxide or a nitride, it grew no metal, but nothing else either. For 7 precursors, its temperatures of decomposition were a mean 219 K from the published ones (42% of the absolute temperature; +162 K with its sign), or 120 K (23%; +40 K) if their carbon can become graphite, against 85 K for guessing their median. Many of the published ones are only upper bounds, and one is disputed. On the old cases, which are no test of the changes, it grew the metal in 19 of the 24 that did (RPBE in 4, and rev-vdW-DF2 in 2 if every adsorbate crowds every other), and wrongly in 3 of the 11 that didn't. It was off by 78 K (16%; +58 K) in 18 lowest reported temperatures of growth, against 47 K for guessing, and by 267 K (50%; +255 K) in 8 of decomposition, or 126 K (24%; +37 K) with graphite, against 86 K. Temperatures outside 50 to 650 °C count as those ends, and without graphite 9 of the 15 precursors didn't decompose below 650 °C. Most of the processes that grew the metal burn the ligands of Ru, Rh or Ir, and none confirms the model's growth from a chloride, or of a silicide or an aluminide. The model also missed our pass mark on published processes for Co, Cu, Ni, Pt, W and four nitrides, with no silicide or aluminide among them. They were listed beforehand, but the model was then changed after runs on closely related cycles, and a few weren't calculated. In rev-vdW-DF2 it grew the metal in 13 of 15 that did (7 if every adsorbate crowds every other, and 4 in RPBE), though two of those were only a Cu precursor's own decomposition. The count stayed at 13 until more of nitrogen's steps were added, which made it 14, but that came after these results had been seen, so the gain is no test. It grew the metal in just 2 of 12 more that had been set aside as poorer tests. It grew a conducting nitride in 2 of 10 that did, and only from 450 °C. Of 28 that gave an oxide, another nitride or nothing, it wrongly grew the conductor in 11 (4 with that crowding), and nothing in 14. With O₂ or O₃ as the only co-reactant, all 12 processes of Co, Cu, Ni and W really gave oxides, but it gave the metal in 7. It was off by a mean 122 K (23% of the absolute temperature; +89 K with its sign) in 11 lowest reported temperatures of growth, most of all on the nitrides, against 79 K for guessing their median. In 11 temperatures of decomposition, many only bounds and none on Cu or Ni, it was off by 264 K (51%; +264 K), or 135 K (26%; +84 K) with graphite, against 66 K. Those figures count as 650 °C the 2 that didn't grow below that, and the 7 that didn't decompose (1 with graphite)."], "members": [{"member": "Ni(CH2CHCH2)2", "note": "Any metal from the precursor by itself grows at this compound face's rates, though it would soon cover the face, so such growth may be false. The precursor's carbon has no sink in the model's main runs, so any that stays shuts the face, and limits the growth by assumption. A lack of deposition by the precursor alone, or a window's upper end, is therefore no sign that it's stable. In the other limit, if its carbon can also become graphite with no barrier, which may be too easy, the precursor alone first goes on depositing at 250 °C in rev-vdW-DF2. Only bare C atoms and chains become graphite, so any other fragments can jam the face, and delay that by over 100 K. Near or below the simulated amounts of Ni* and CH2CHCH2*, DFT's layers rebuild the face or react, so their saturation is unsure, and a real face may go on reacting.", "rev-vdW-DF2": 523.0, "r²SCAN+rVV10": 523.0, "optB88-vdW": 523.0, "RPBE": 498.0}, {"member": "Ni(CH2CHCH2)Cp", "note": "No temperature can be given in RPBE. With shared crowding, 823 K. Any metal from the precursor by itself grows at this compound face's rates, though it would soon cover the face, so such growth may be false. The precursor's carbon has no sink in the model's main runs, so any that stays shuts the face, and limits the growth by assumption. A lack of deposition by the precursor alone, or a window's upper end, is therefore no sign that it's stable. In the other limit, if its carbon can also become graphite with no barrier, which may be too easy, the precursor alone first goes on depositing at 550 °C in rev-vdW-DF2. Only bare C atoms and chains become graphite, so any other fragments can jam the face, and delay that by over 100 K.", "rev-vdW-DF2": 873.0, "r²SCAN+rVV10": 898.0, "optB88-vdW": 873.0}, {"member": "Ni(CO)4", "note": "No temperature can be given in RPBE. With shared crowding, none. Any metal from the precursor by itself grows at this compound face's rates, though it would soon cover the face, so such growth may be false. The precursor's carbon has no sink in the model's main runs, so any that stays shuts the face, and limits the growth by assumption. A lack of deposition by the precursor alone, or a window's upper end, is therefore no sign that it's stable. In the other limit, if its carbon can also become graphite with no barrier, which may be too easy, the precursor alone first goes on depositing at 275 °C in rev-vdW-DF2. Only bare C atoms and chains become graphite, so any other fragments can jam the face, and delay that by over 100 K. Near or below the simulated amounts of Ni*, DFT's layers rebuild the face or react, so their saturation is unsure, and a real face may go on reacting.", "optB88-vdW": 498.0}, {"member": "Ni(EtCp)2", "note": "No temperature can be given in RPBE. With shared crowding, none. Any metal from the precursor by itself grows at this compound face's rates, though it would soon cover the face, so such growth may be false. The precursor's carbon has no sink in the model's main runs, so any that stays shuts the face, and limits the growth by assumption. A lack of deposition by the precursor alone, or a window's upper end, is therefore no sign that it's stable. In the other limit, if its carbon can also become graphite with no barrier, which may be too easy, the precursor alone first goes on depositing at 150 °C in rev-vdW-DF2. Only bare C atoms and chains become graphite, so any other fragments can jam the face, and delay that by over 100 K. Near or below the simulated amounts of Ni*, DFT's layers rebuild the face or react, so their saturation is unsure, and a real face may go on reacting.", "rev-vdW-DF2": 423.0, "optB88-vdW": 398.0}, {"member": "Ni(Me-amd)2", "note": "With shared crowding, 748 K. Any metal from the precursor by itself grows at this compound face's rates, though it would soon cover the face, so such growth may be false. As the precursor lands, a ligand already lets go of much of its hold on the metal, so its binding includes that, and its first barriers aren't those of the whole molecule. Whether a search finds such a form is partly chance, and can make similar precursors' binding differ by over 2 eV. The precursor's carbon has no sink in the model's main runs, so any that stays shuts the face, and limits the growth by assumption. A lack of deposition by the precursor alone, or a window's upper end, is therefore no sign that it's stable. In the other limit, if its carbon can also become graphite with no barrier, which may be too easy, the precursor alone first goes on depositing at 325 °C in rev-vdW-DF2. Only bare C atoms and chains become graphite, so any other fragments can jam the face, and delay that by over 100 K. Near or below the simulated amounts of Ni*, DFT's layers rebuild the face or react, so their saturation is unsure, and a real face may go on reacting.", "RPBE": 673.0}, {"member": "Ni(PF3)4", "note": "None up to 923 K in rev-vdW-DF2, r²SCAN+rVV10, optB88-vdW and RPBE."}, {"member": "Ni(acac)2", "note": "No temperature can be given in rev-vdW-DF2, r²SCAN+rVV10, optB88-vdW and RPBE. The precursor's carbon has no sink in the model's main runs, so any that stays shuts the face, and limits the growth by assumption. A lack of deposition by the precursor alone, or a window's upper end, is therefore no sign that it's stable. In the other limit, if its carbon can also become graphite with no barrier, which may be too easy, the precursor alone still stops up to 650 °C in rev-vdW-DF2. Other residues, or fragments that don't reach bare C, can still shut the face, so that is no sign of stability either. Near or below the simulated amounts of O*, DFT's layers rebuild the face or react, so their saturation is unsure, and a real face may go on reacting."}, {"member": "Ni(dmap)2", "note": "No temperature can be given in RPBE. With shared crowding, none. Any metal from the precursor by itself grows at this compound face's rates, though it would soon cover the face, so such growth may be false. The precursor's carbon has no sink in the model's main runs, so any that stays shuts the face, and limits the growth by assumption. A lack of deposition by the precursor alone, or a window's upper end, is therefore no sign that it's stable. In the other limit, if its carbon can also become graphite with no barrier, which may be too easy, the precursor alone still stops up to 650 °C in rev-vdW-DF2. Other residues, or fragments that don't reach bare C, can still shut the face, so that is no sign of stability either. Near or below the simulated amounts of O*, DFT's layers rebuild the face or react, so their saturation is unsure, and a real face may go on reacting.", "rev-vdW-DF2": 823.0, "r²SCAN+rVV10": 898.0, "optB88-vdW": 848.0}, {"member": "Ni(iPr-amd)2", "note": "No temperature can be given in RPBE. With shared crowding, 773 K. Any metal from the precursor by itself grows at this compound face's rates, though it would soon cover the face, so such growth may be false. As the precursor lands, a ligand already lets go of much of its hold on the metal, so its binding includes that, and its first barriers aren't those of the whole molecule. Whether a search finds such a form is partly chance, and can make similar precursors' binding differ by over 2 eV. The precursor's carbon has no sink in the model's main runs, so any that stays shuts the face, and limits the growth by assumption. A lack of deposition by the precursor alone, or a window's upper end, is therefore no sign that it's stable. Only bare C atoms and chains become graphite, so any other fragments can jam the face, and delay that by over 100 K.", "r²SCAN+rVV10": 673.0}, {"member": "Ni(iPr-dad)2", "note": "No temperature can be given in RPBE. With shared crowding, 723 K. Any metal from the precursor by itself grows at this compound face's rates, though it would soon cover the face, so such growth may be false. The precursor's carbon has no sink in the model's main runs, so any that stays shuts the face, and limits the growth by assumption. A lack of deposition by the precursor alone, or a window's upper end, is therefore no sign that it's stable. In the other limit, if its carbon can also become graphite with no barrier, which may be too easy, the precursor alone first goes on depositing at 400 °C in rev-vdW-DF2. Only bare C atoms and chains become graphite, so any other fragments can jam the face, and delay that by over 100 K.", "rev-vdW-DF2": 673.0, "optB88-vdW": 673.0}, {"member": "Ni(tmeda)Cl2", "note": "With shared crowding, 898 K. Any metal from the precursor by itself grows at this compound face's rates, though it would soon cover the face, so such growth may be false. The precursor's carbon has no sink in the model's main runs, so any that stays shuts the face, and limits the growth by assumption. A lack of deposition by the precursor alone, or a window's upper end, is therefore no sign that it's stable. In the other limit, if its carbon can also become graphite with no barrier, which may be too easy, the precursor alone first goes on depositing at 575 °C in rev-vdW-DF2. Only bare C atoms and chains become graphite, so any other fragments can jam the face, and delay that by over 100 K. Each functional takes free Ni(tmeda)Cl2 at its own lowest spin, with 0 unpaired electrons in rev-vdW-DF2, but 2 in r²SCAN+rVV10 and 2 in RPBE. On the face they all began from rev-vdW-DF2's spin, so one that favours another may bind it too weakly, by up to several tenths of an eV. Near or below the simulated amounts of Ni* and Cl*, DFT's layers rebuild the face or react, so their saturation is unsure, and a real face may go on reacting.", "rev-vdW-DF2": 848.0, "r²SCAN+rVV10": 848.0, "optB88-vdW": 848.0, "RPBE": 723.0}, {"member": "NiCl2", "note": "For this halide the functionals may err downhill. rev-vdW-DF2's enthalpy of NiCl2(g) → Ni(s) + Cl2(g) at 25 °C is 0.29 eV, 63% under CCSD(T)'s 0.78 (which uses the metal's measured sublimation), and optB88-vdW's is near it. So their growth, above all by the precursor alone, may be false or begin too cold. Any metal from the precursor by itself grows at this compound face's rates, though it would soon cover the face, so such growth may be false. In rev-vdW-DF2 NiCl2's dose is over 10,000 times its vapour pressure at 50 to 275 °C, so it would probably just condense there. The model doesn't let it, so any growth there may be false. Near or below the simulated amounts of Ni* and Cl*, DFT's layers rebuild the face or react, so their saturation is unsure, and a real face may go on reacting.", "r²SCAN+rVV10": 923.0, "RPBE": 898.0}, {"member": "NiCp(NO)", "note": "No temperature can be given in r²SCAN+rVV10, optB88-vdW and RPBE. Any metal from the precursor by itself grows at this compound face's rates, though it would soon cover the face, so such growth may be false. The precursor's carbon has no sink in the model's main runs, so any that stays shuts the face, and limits the growth by assumption. A lack of deposition by the precursor alone, or a window's upper end, is therefore no sign that it's stable. In the other limit, if its carbon can also become graphite with no barrier, which may be too easy, the precursor alone still stops up to 650 °C in rev-vdW-DF2. Other residues, or fragments that don't reach bare C, can still shut the face, so that is no sign of stability either. Near or below the simulated amounts of N* and O*, DFT's layers rebuild the face or react, so their saturation is unsure, and a real face may go on reacting.", "rev-vdW-DF2": 923.0}, {"member": "NiCp2", "note": "No temperature can be given in r²SCAN+rVV10 and RPBE. Any metal from the precursor by itself grows at this compound face's rates, though it would soon cover the face, so such growth may be false. The precursor's carbon has no sink in the model's main runs, so any that stays shuts the face, and limits the growth by assumption. A lack of deposition by the precursor alone, or a window's upper end, is therefore no sign that it's stable. In the other limit, if its carbon can also become graphite with no barrier, which may be too easy, the precursor alone first goes on depositing at 625 °C in rev-vdW-DF2. Only bare C atoms and chains become graphite, so any other fragments can jam the face, and delay that by over 100 K.", "rev-vdW-DF2": 923.0, "optB88-vdW": 898.0}]}, {"quantity": "the lowest temperature at which one dose of the precursor by itself leaves a C atom a nm² in broken ligands, in K", "methods_and_checks": ["Our own mean-field simulations of thermal ALD on one face of the film, every 25 °C from 50 to 650 °C, with rate constants from plane-wave DFT: rev-vdW-DF2's structures and vibrations, and each functional's single points. Doses are 10 Pa of the precursor for 2 s and 100 Pa of each co-reactant for 10 s. optB88-vdW is close kin to rev-vdW-DF2, and RPBE has no dispersion, which can give a molecule a false barrier to landing. The model has only the film's own surface and buries free carbon only where a quantity says so, so it can miss the decomposition that ends a real window. It assumes that by-products never return, so that an uphill cycle can run, that a dose of Si or B limits itself, and that just one layer of a compound film can react in a cycle, and mixes freely. It also assumes that H and a co-reactant's own species don't crowd the precursor's, though in DFT's layers they do. Many windows rest on that, so a note gives rev-vdW-DF2's value with shared crowding where it differs. Each cycle has its own list of steps, whose choice can change a carbon-bearing precursor's growth hundreds of times, and decide whether there is any. A full layer can jam, since a step's products need their whole size in it, which can give a false lack of growth. Growth can be very sensitive to those sizes: making one residue 7% smaller cut one cycle's a hundredfold, and giving fragments that differ only in H their own sizes, in place of one, moved some onsets by over 200 K, in several functionals alike. Growth counts as the film's where it's near its composition, the precursor doesn't go on depositing with its residues, and no one foreign solid stays favoured, with over one atom a nm² of its foreign elements on the face, through all the doses (in unlimited growth, the precursor's) of the last cycle, or of most of the last ones where they swing. One usually is after some dose, so a real film may be impure. Growth doesn't count as self-limited where a longer dose of the precursor, or of a co-reactant with Al or Zn, was found to raise the deposit steeply, to several layers. All four functionals put every checked deposition from a halide, a carbonyl or RuO4 too far uphill, by about half of its enthalpy's mean size, so a lack of growth, or etching, may be false even where they agree. This model missed our pass mark against published processes (70% of each outcome right, and temperatures within 50 K, better than guessing their median and 75% in order). So did an earlier version, whose cases guided its changes. It ran at its own doses, on flat faces, and is fitted to no case, but wasn't built blind to any. Growth counted, self-limited or not, at any temperature that the paper tried, unless one foreign solid stayed favoured. The figures are rev-vdW-DF2's. Its new cases are too few for a pass. Of 6 processes that grew the metal, it grew it in 3, but all of those are just old cases with one more dose. In 6 that grew an oxide or a nitride, it grew no metal, but nothing else either. For 7 precursors, its temperatures of decomposition were a mean 219 K from the published ones (42% of the absolute temperature; +162 K with its sign), or 120 K (23%; +40 K) if their carbon can become graphite, against 85 K for guessing their median. Many of the published ones are only upper bounds, and one is disputed. On the old cases, which are no test of the changes, it grew the metal in 19 of the 24 that did (RPBE in 4, and rev-vdW-DF2 in 2 if every adsorbate crowds every other), and wrongly in 3 of the 11 that didn't. It was off by 78 K (16%; +58 K) in 18 lowest reported temperatures of growth, against 47 K for guessing, and by 267 K (50%; +255 K) in 8 of decomposition, or 126 K (24%; +37 K) with graphite, against 86 K. Temperatures outside 50 to 650 °C count as those ends, and without graphite 9 of the 15 precursors didn't decompose below 650 °C. Most of the processes that grew the metal burn the ligands of Ru, Rh or Ir, and none confirms the model's growth from a chloride, or of a silicide or an aluminide. The model also missed our pass mark on published processes for Co, Cu, Ni, Pt, W and four nitrides, with no silicide or aluminide among them. They were listed beforehand, but the model was then changed after runs on closely related cycles, and a few weren't calculated. In rev-vdW-DF2 it grew the metal in 13 of 15 that did (7 if every adsorbate crowds every other, and 4 in RPBE), though two of those were only a Cu precursor's own decomposition. The count stayed at 13 until more of nitrogen's steps were added, which made it 14, but that came after these results had been seen, so the gain is no test. It grew the metal in just 2 of 12 more that had been set aside as poorer tests. It grew a conducting nitride in 2 of 10 that did, and only from 450 °C. Of 28 that gave an oxide, another nitride or nothing, it wrongly grew the conductor in 11 (4 with that crowding), and nothing in 14. With O₂ or O₃ as the only co-reactant, all 12 processes of Co, Cu, Ni and W really gave oxides, but it gave the metal in 7. It was off by a mean 122 K (23% of the absolute temperature; +89 K with its sign) in 11 lowest reported temperatures of growth, most of all on the nitrides, against 79 K for guessing their median. In 11 temperatures of decomposition, many only bounds and none on Cu or Ni, it was off by 264 K (51%; +264 K), or 135 K (26%; +84 K) with graphite, against 66 K. Those figures count as 650 °C the 2 that didn't grow below that, and the 7 that didn't decompose (1 with graphite)."], "members": [{"member": "Ni(CH2CHCH2)2", "note": "Perhaps lower in rev-vdW-DF2, r²SCAN+rVV10, optB88-vdW and RPBE. With shared crowding, 473 K. Any metal from the precursor by itself grows at this compound face's rates, though it would soon cover the face, so such growth may be false. The precursor's carbon has no sink in the model's main runs, so any that stays shuts the face, and limits the growth by assumption. A lack of deposition by the precursor alone, or a window's upper end, is therefore no sign that it's stable. In the other limit, if its carbon can also become graphite with no barrier, which may be too easy, the precursor alone first goes on depositing at 250 °C in rev-vdW-DF2. Only bare C atoms and chains become graphite, so any other fragments can jam the face, and delay that by over 100 K. Near or below the simulated amounts of Ni* and CH2CHCH2*, DFT's layers rebuild the face or react, so their saturation is unsure, and a real face may go on reacting.", "rev-vdW-DF2": 323.0, "r²SCAN+rVV10": 323.0, "optB88-vdW": 323.0, "RPBE": 323.0}, {"member": "Ni(CH2CHCH2)Cp", "note": "Perhaps lower in rev-vdW-DF2, r²SCAN+rVV10, optB88-vdW and RPBE. With shared crowding, 448 K. Any metal from the precursor by itself grows at this compound face's rates, though it would soon cover the face, so such growth may be false. The precursor's carbon has no sink in the model's main runs, so any that stays shuts the face, and limits the growth by assumption. A lack of deposition by the precursor alone, or a window's upper end, is therefore no sign that it's stable. In the other limit, if its carbon can also become graphite with no barrier, which may be too easy, the precursor alone first goes on depositing at 550 °C in rev-vdW-DF2. Only bare C atoms and chains become graphite, so any other fragments can jam the face, and delay that by over 100 K.", "rev-vdW-DF2": 323.0, "r²SCAN+rVV10": 323.0, "optB88-vdW": 323.0, "RPBE": 323.0}, {"member": "Ni(CO)4", "note": "None up to 923 K in rev-vdW-DF2, r²SCAN+rVV10, optB88-vdW and RPBE. Any metal from the precursor by itself grows at this compound face's rates, though it would soon cover the face, so such growth may be false. The precursor's carbon has no sink in the model's main runs, so any that stays shuts the face, and limits the growth by assumption. A lack of deposition by the precursor alone, or a window's upper end, is therefore no sign that it's stable. In the other limit, if its carbon can also become graphite with no barrier, which may be too easy, the precursor alone first goes on depositing at 275 °C in rev-vdW-DF2. Only bare C atoms and chains become graphite, so any other fragments can jam the face, and delay that by over 100 K. Near or below the simulated amounts of Ni*, DFT's layers rebuild the face or react, so their saturation is unsure, and a real face may go on reacting."}, {"member": "Ni(EtCp)2", "note": "None up to 923 K in RPBE. Perhaps lower in rev-vdW-DF2, r²SCAN+rVV10 and optB88-vdW. Any metal from the precursor by itself grows at this compound face's rates, though it would soon cover the face, so such growth may be false. The precursor's carbon has no sink in the model's main runs, so any that stays shuts the face, and limits the growth by assumption. A lack of deposition by the precursor alone, or a window's upper end, is therefore no sign that it's stable. In the other limit, if its carbon can also become graphite with no barrier, which may be too easy, the precursor alone first goes on depositing at 150 °C in rev-vdW-DF2. Only bare C atoms and chains become graphite, so any other fragments can jam the face, and delay that by over 100 K. Near or below the simulated amounts of Ni*, DFT's layers rebuild the face or react, so their saturation is unsure, and a real face may go on reacting.", "rev-vdW-DF2": 323.0, "r²SCAN+rVV10": 323.0, "optB88-vdW": 323.0}, {"member": "Ni(Me-amd)2", "note": "Perhaps lower in rev-vdW-DF2, r²SCAN+rVV10, optB88-vdW and RPBE. With shared crowding, 398 K. Any metal from the precursor by itself grows at this compound face's rates, though it would soon cover the face, so such growth may be false. As the precursor lands, a ligand already lets go of much of its hold on the metal, so its binding includes that, and its first barriers aren't those of the whole molecule. Whether a search finds such a form is partly chance, and can make similar precursors' binding differ by over 2 eV. The precursor's carbon has no sink in the model's main runs, so any that stays shuts the face, and limits the growth by assumption. A lack of deposition by the precursor alone, or a window's upper end, is therefore no sign that it's stable. In the other limit, if its carbon can also become graphite with no barrier, which may be too easy, the precursor alone first goes on depositing at 325 °C in rev-vdW-DF2. Only bare C atoms and chains become graphite, so any other fragments can jam the face, and delay that by over 100 K. Near or below the simulated amounts of Ni*, DFT's layers rebuild the face or react, so their saturation is unsure, and a real face may go on reacting.", "rev-vdW-DF2": 323.0, "r²SCAN+rVV10": 323.0, "optB88-vdW": 323.0, "RPBE": 323.0}, {"member": "Ni(acac)2", "note": "None up to 923 K in RPBE. Perhaps lower in rev-vdW-DF2, r²SCAN+rVV10 and optB88-vdW. The precursor's carbon has no sink in the model's main runs, so any that stays shuts the face, and limits the growth by assumption. A lack of deposition by the precursor alone, or a window's upper end, is therefore no sign that it's stable. In the other limit, if its carbon can also become graphite with no barrier, which may be too easy, the precursor alone still stops up to 650 °C in rev-vdW-DF2. Other residues, or fragments that don't reach bare C, can still shut the face, so that is no sign of stability either. Near or below the simulated amounts of O*, DFT's layers rebuild the face or react, so their saturation is unsure, and a real face may go on reacting.", "rev-vdW-DF2": 323.0, "r²SCAN+rVV10": 323.0, "optB88-vdW": 323.0}, {"member": "Ni(dmap)2", "note": "None up to 923 K in RPBE. Perhaps lower in rev-vdW-DF2, r²SCAN+rVV10 and optB88-vdW. With shared crowding, 473 K. Any metal from the precursor by itself grows at this compound face's rates, though it would soon cover the face, so such growth may be false. The precursor's carbon has no sink in the model's main runs, so any that stays shuts the face, and limits the growth by assumption. A lack of deposition by the precursor alone, or a window's upper end, is therefore no sign that it's stable. In the other limit, if its carbon can also become graphite with no barrier, which may be too easy, the precursor alone still stops up to 650 °C in rev-vdW-DF2. Other residues, or fragments that don't reach bare C, can still shut the face, so that is no sign of stability either. Near or below the simulated amounts of O*, DFT's layers rebuild the face or react, so their saturation is unsure, and a real face may go on reacting.", "rev-vdW-DF2": 323.0, "r²SCAN+rVV10": 323.0, "optB88-vdW": 323.0}, {"member": "Ni(iPr-amd)2", "note": "None up to 923 K in RPBE. Any metal from the precursor by itself grows at this compound face's rates, though it would soon cover the face, so such growth may be false. As the precursor lands, a ligand already lets go of much of its hold on the metal, so its binding includes that, and its first barriers aren't those of the whole molecule. Whether a search finds such a form is partly chance, and can make similar precursors' binding differ by over 2 eV. The precursor's carbon has no sink in the model's main runs, so any that stays shuts the face, and limits the growth by assumption. A lack of deposition by the precursor alone, or a window's upper end, is therefore no sign that it's stable. Only bare C atoms and chains become graphite, so any other fragments can jam the face, and delay that by over 100 K."}, {"member": "Ni(iPr-dad)2", "note": "None up to 923 K in RPBE. With shared crowding, 448 K. Any metal from the precursor by itself grows at this compound face's rates, though it would soon cover the face, so such growth may be false. The precursor's carbon has no sink in the model's main runs, so any that stays shuts the face, and limits the growth by assumption. A lack of deposition by the precursor alone, or a window's upper end, is therefore no sign that it's stable. In the other limit, if its carbon can also become graphite with no barrier, which may be too easy, the precursor alone first goes on depositing at 400 °C in rev-vdW-DF2. Only bare C atoms and chains become graphite, so any other fragments can jam the face, and delay that by over 100 K.", "rev-vdW-DF2": 373.0, "r²SCAN+rVV10": 373.0, "optB88-vdW": 398.0}, {"member": "Ni(tmeda)Cl2", "note": "None up to 923 K in rev-vdW-DF2, r²SCAN+rVV10 and optB88-vdW. Any metal from the precursor by itself grows at this compound face's rates, though it would soon cover the face, so such growth may be false. The precursor's carbon has no sink in the model's main runs, so any that stays shuts the face, and limits the growth by assumption. A lack of deposition by the precursor alone, or a window's upper end, is therefore no sign that it's stable. In the other limit, if its carbon can also become graphite with no barrier, which may be too easy, the precursor alone first goes on depositing at 575 °C in rev-vdW-DF2. Only bare C atoms and chains become graphite, so any other fragments can jam the face, and delay that by over 100 K. Each functional takes free Ni(tmeda)Cl2 at its own lowest spin, with 0 unpaired electrons in rev-vdW-DF2, but 2 in r²SCAN+rVV10 and 2 in RPBE. On the face they all began from rev-vdW-DF2's spin, so one that favours another may bind it too weakly, by up to several tenths of an eV. Near or below the simulated amounts of Ni* and Cl*, DFT's layers rebuild the face or react, so their saturation is unsure, and a real face may go on reacting.", "RPBE": 923.0}, {"member": "NiCp(NO)", "note": "Perhaps lower in rev-vdW-DF2, r²SCAN+rVV10 and optB88-vdW. With shared crowding, 498 K. Any metal from the precursor by itself grows at this compound face's rates, though it would soon cover the face, so such growth may be false. The precursor's carbon has no sink in the model's main runs, so any that stays shuts the face, and limits the growth by assumption. A lack of deposition by the precursor alone, or a window's upper end, is therefore no sign that it's stable. In the other limit, if its carbon can also become graphite with no barrier, which may be too easy, the precursor alone still stops up to 650 °C in rev-vdW-DF2. Other residues, or fragments that don't reach bare C, can still shut the face, so that is no sign of stability either. Near or below the simulated amounts of N* and O*, DFT's layers rebuild the face or react, so their saturation is unsure, and a real face may go on reacting.", "rev-vdW-DF2": 323.0, "r²SCAN+rVV10": 323.0, "optB88-vdW": 323.0}, {"member": "NiCp2", "note": "None up to 923 K in RPBE. Perhaps lower in rev-vdW-DF2 and optB88-vdW. With shared crowding, 473 K. Any metal from the precursor by itself grows at this compound face's rates, though it would soon cover the face, so such growth may be false. The precursor's carbon has no sink in the model's main runs, so any that stays shuts the face, and limits the growth by assumption. A lack of deposition by the precursor alone, or a window's upper end, is therefore no sign that it's stable. In the other limit, if its carbon can also become graphite with no barrier, which may be too easy, the precursor alone first goes on depositing at 625 °C in rev-vdW-DF2. Only bare C atoms and chains become graphite, so any other fragments can jam the face, and delay that by over 100 K.", "rev-vdW-DF2": 323.0, "r²SCAN+rVV10": 348.0, "optB88-vdW": 323.0}]}, {"quantity": "the lowest temperature at which the precursor by itself goes on depositing if its carbon can also become graphite with no barrier, in K", "methods_and_checks": ["Our own mean-field simulations of thermal ALD on one face of the film, every 25 °C from 50 to 650 °C, with rate constants from plane-wave DFT: rev-vdW-DF2's structures and vibrations, and each functional's single points. Doses are 10 Pa of the precursor for 2 s and 100 Pa of each co-reactant for 10 s. optB88-vdW is close kin to rev-vdW-DF2, and RPBE has no dispersion, which can give a molecule a false barrier to landing. The model has only the film's own surface and buries free carbon only where a quantity says so, so it can miss the decomposition that ends a real window. It assumes that by-products never return, so that an uphill cycle can run, that a dose of Si or B limits itself, and that just one layer of a compound film can react in a cycle, and mixes freely. It also assumes that H and a co-reactant's own species don't crowd the precursor's, though in DFT's layers they do. Many windows rest on that, so a note gives rev-vdW-DF2's value with shared crowding where it differs. Each cycle has its own list of steps, whose choice can change a carbon-bearing precursor's growth hundreds of times, and decide whether there is any. A full layer can jam, since a step's products need their whole size in it, which can give a false lack of growth. Growth can be very sensitive to those sizes: making one residue 7% smaller cut one cycle's a hundredfold, and giving fragments that differ only in H their own sizes, in place of one, moved some onsets by over 200 K, in several functionals alike. Growth counts as the film's where it's near its composition, the precursor doesn't go on depositing with its residues, and no one foreign solid stays favoured, with over one atom a nm² of its foreign elements on the face, through all the doses (in unlimited growth, the precursor's) of the last cycle, or of most of the last ones where they swing. One usually is after some dose, so a real film may be impure. Growth doesn't count as self-limited where a longer dose of the precursor, or of a co-reactant with Al or Zn, was found to raise the deposit steeply, to several layers. All four functionals put every checked deposition from a halide, a carbonyl or RuO4 too far uphill, by about half of its enthalpy's mean size, so a lack of growth, or etching, may be false even where they agree. This model missed our pass mark against published processes (70% of each outcome right, and temperatures within 50 K, better than guessing their median and 75% in order). So did an earlier version, whose cases guided its changes. It ran at its own doses, on flat faces, and is fitted to no case, but wasn't built blind to any. Growth counted, self-limited or not, at any temperature that the paper tried, unless one foreign solid stayed favoured. The figures are rev-vdW-DF2's. Its new cases are too few for a pass. Of 6 processes that grew the metal, it grew it in 3, but all of those are just old cases with one more dose. In 6 that grew an oxide or a nitride, it grew no metal, but nothing else either. For 7 precursors, its temperatures of decomposition were a mean 219 K from the published ones (42% of the absolute temperature; +162 K with its sign), or 120 K (23%; +40 K) if their carbon can become graphite, against 85 K for guessing their median. Many of the published ones are only upper bounds, and one is disputed. On the old cases, which are no test of the changes, it grew the metal in 19 of the 24 that did (RPBE in 4, and rev-vdW-DF2 in 2 if every adsorbate crowds every other), and wrongly in 3 of the 11 that didn't. It was off by 78 K (16%; +58 K) in 18 lowest reported temperatures of growth, against 47 K for guessing, and by 267 K (50%; +255 K) in 8 of decomposition, or 126 K (24%; +37 K) with graphite, against 86 K. Temperatures outside 50 to 650 °C count as those ends, and without graphite 9 of the 15 precursors didn't decompose below 650 °C. Most of the processes that grew the metal burn the ligands of Ru, Rh or Ir, and none confirms the model's growth from a chloride, or of a silicide or an aluminide. The model also missed our pass mark on published processes for Co, Cu, Ni, Pt, W and four nitrides, with no silicide or aluminide among them. They were listed beforehand, but the model was then changed after runs on closely related cycles, and a few weren't calculated. In rev-vdW-DF2 it grew the metal in 13 of 15 that did (7 if every adsorbate crowds every other, and 4 in RPBE), though two of those were only a Cu precursor's own decomposition. The count stayed at 13 until more of nitrogen's steps were added, which made it 14, but that came after these results had been seen, so the gain is no test. It grew the metal in just 2 of 12 more that had been set aside as poorer tests. It grew a conducting nitride in 2 of 10 that did, and only from 450 °C. Of 28 that gave an oxide, another nitride or nothing, it wrongly grew the conductor in 11 (4 with that crowding), and nothing in 14. With O₂ or O₃ as the only co-reactant, all 12 processes of Co, Cu, Ni and W really gave oxides, but it gave the metal in 7. It was off by a mean 122 K (23% of the absolute temperature; +89 K with its sign) in 11 lowest reported temperatures of growth, most of all on the nitrides, against 79 K for guessing their median. In 11 temperatures of decomposition, many only bounds and none on Cu or Ni, it was off by 264 K (51%; +264 K), or 135 K (26%; +84 K) with graphite, against 66 K. Those figures count as 650 °C the 2 that didn't grow below that, and the 7 that didn't decompose (1 with graphite)."], "members": [{"member": "Ni(CH2CHCH2)2", "note": "Any metal from the precursor by itself grows at this compound face's rates, though it would soon cover the face, so such growth may be false. The precursor's carbon has no sink in the model's main runs, so any that stays shuts the face, and limits the growth by assumption. A lack of deposition by the precursor alone, or a window's upper end, is therefore no sign that it's stable. In the other limit, if its carbon can also become graphite with no barrier, which may be too easy, the precursor alone first goes on depositing at 250 °C in rev-vdW-DF2. Only bare C atoms and chains become graphite, so any other fragments can jam the face, and delay that by over 100 K. Near or below the simulated amounts of Ni* and CH2CHCH2*, DFT's layers rebuild the face or react, so their saturation is unsure, and a real face may go on reacting.", "rev-vdW-DF2": 523.0, "r²SCAN+rVV10": 523.0, "optB88-vdW": 523.0, "RPBE": 498.0}, {"member": "Ni(CH2CHCH2)Cp", "note": "No temperature can be given in RPBE. Any metal from the precursor by itself grows at this compound face's rates, though it would soon cover the face, so such growth may be false. The precursor's carbon has no sink in the model's main runs, so any that stays shuts the face, and limits the growth by assumption. A lack of deposition by the precursor alone, or a window's upper end, is therefore no sign that it's stable. In the other limit, if its carbon can also become graphite with no barrier, which may be too easy, the precursor alone first goes on depositing at 550 °C in rev-vdW-DF2. Only bare C atoms and chains become graphite, so any other fragments can jam the face, and delay that by over 100 K.", "rev-vdW-DF2": 823.0, "r²SCAN+rVV10": 873.0, "optB88-vdW": 848.0}, {"member": "Ni(CO)4", "note": "No temperature can be given in RPBE. With shared crowding, none. Any metal from the precursor by itself grows at this compound face's rates, though it would soon cover the face, so such growth may be false. The precursor's carbon has no sink in the model's main runs, so any that stays shuts the face, and limits the growth by assumption. A lack of deposition by the precursor alone, or a window's upper end, is therefore no sign that it's stable. In the other limit, if its carbon can also become graphite with no barrier, which may be too easy, the precursor alone first goes on depositing at 275 °C in rev-vdW-DF2. Only bare C atoms and chains become graphite, so any other fragments can jam the face, and delay that by over 100 K. Near or below the simulated amounts of Ni*, DFT's layers rebuild the face or react, so their saturation is unsure, and a real face may go on reacting.", "optB88-vdW": 498.0}, {"member": "Ni(EtCp)2", "note": "No temperature can be given in RPBE. With shared crowding, none. Any metal from the precursor by itself grows at this compound face's rates, though it would soon cover the face, so such growth may be false. The precursor's carbon has no sink in the model's main runs, so any that stays shuts the face, and limits the growth by assumption. A lack of deposition by the precursor alone, or a window's upper end, is therefore no sign that it's stable. In the other limit, if its carbon can also become graphite with no barrier, which may be too easy, the precursor alone first goes on depositing at 150 °C in rev-vdW-DF2. Only bare C atoms and chains become graphite, so any other fragments can jam the face, and delay that by over 100 K. Near or below the simulated amounts of Ni*, DFT's layers rebuild the face or react, so their saturation is unsure, and a real face may go on reacting.", "rev-vdW-DF2": 423.0, "optB88-vdW": 398.0}, {"member": "Ni(Me-amd)2", "note": "With shared crowding, 748 K. Any metal from the precursor by itself grows at this compound face's rates, though it would soon cover the face, so such growth may be false. As the precursor lands, a ligand already lets go of much of its hold on the metal, so its binding includes that, and its first barriers aren't those of the whole molecule. Whether a search finds such a form is partly chance, and can make similar precursors' binding differ by over 2 eV. The precursor's carbon has no sink in the model's main runs, so any that stays shuts the face, and limits the growth by assumption. A lack of deposition by the precursor alone, or a window's upper end, is therefore no sign that it's stable. In the other limit, if its carbon can also become graphite with no barrier, which may be too easy, the precursor alone first goes on depositing at 325 °C in rev-vdW-DF2. Only bare C atoms and chains become graphite, so any other fragments can jam the face, and delay that by over 100 K. Near or below the simulated amounts of Ni*, DFT's layers rebuild the face or react, so their saturation is unsure, and a real face may go on reacting.", "RPBE": 673.0}, {"member": "Ni(acac)2", "note": "No temperature can be given in rev-vdW-DF2, r²SCAN+rVV10, optB88-vdW and RPBE. The precursor's carbon has no sink in the model's main runs, so any that stays shuts the face, and limits the growth by assumption. A lack of deposition by the precursor alone, or a window's upper end, is therefore no sign that it's stable. In the other limit, if its carbon can also become graphite with no barrier, which may be too easy, the precursor alone still stops up to 650 °C in rev-vdW-DF2. Other residues, or fragments that don't reach bare C, can still shut the face, so that is no sign of stability either. Near or below the simulated amounts of O*, DFT's layers rebuild the face or react, so their saturation is unsure, and a real face may go on reacting."}, {"member": "Ni(dmap)2", "note": "No temperature can be given in rev-vdW-DF2, r²SCAN+rVV10, optB88-vdW and RPBE. Any metal from the precursor by itself grows at this compound face's rates, though it would soon cover the face, so such growth may be false. The precursor's carbon has no sink in the model's main runs, so any that stays shuts the face, and limits the growth by assumption. A lack of deposition by the precursor alone, or a window's upper end, is therefore no sign that it's stable. In the other limit, if its carbon can also become graphite with no barrier, which may be too easy, the precursor alone still stops up to 650 °C in rev-vdW-DF2. Other residues, or fragments that don't reach bare C, can still shut the face, so that is no sign of stability either. Near or below the simulated amounts of O*, DFT's layers rebuild the face or react, so their saturation is unsure, and a real face may go on reacting."}, {"member": "Ni(iPr-amd)2", "note": "No temperature can be given in RPBE. With shared crowding, none. Any metal from the precursor by itself grows at this compound face's rates, though it would soon cover the face, so such growth may be false. As the precursor lands, a ligand already lets go of much of its hold on the metal, so its binding includes that, and its first barriers aren't those of the whole molecule. Whether a search finds such a form is partly chance, and can make similar precursors' binding differ by over 2 eV. The precursor's carbon has no sink in the model's main runs, so any that stays shuts the face, and limits the growth by assumption. A lack of deposition by the precursor alone, or a window's upper end, is therefore no sign that it's stable. Only bare C atoms and chains become graphite, so any other fragments can jam the face, and delay that by over 100 K.", "r²SCAN+rVV10": 673.0}, {"member": "Ni(iPr-dad)2", "note": "No temperature can be given in RPBE. With shared crowding, none. Any metal from the precursor by itself grows at this compound face's rates, though it would soon cover the face, so such growth may be false. The precursor's carbon has no sink in the model's main runs, so any that stays shuts the face, and limits the growth by assumption. A lack of deposition by the precursor alone, or a window's upper end, is therefore no sign that it's stable. In the other limit, if its carbon can also become graphite with no barrier, which may be too easy, the precursor alone first goes on depositing at 400 °C in rev-vdW-DF2. Only bare C atoms and chains become graphite, so any other fragments can jam the face, and delay that by over 100 K.", "rev-vdW-DF2": 673.0}, {"member": "Ni(tmeda)Cl2", "note": "With shared crowding, 898 K. Any metal from the precursor by itself grows at this compound face's rates, though it would soon cover the face, so such growth may be false. The precursor's carbon has no sink in the model's main runs, so any that stays shuts the face, and limits the growth by assumption. A lack of deposition by the precursor alone, or a window's upper end, is therefore no sign that it's stable. In the other limit, if its carbon can also become graphite with no barrier, which may be too easy, the precursor alone first goes on depositing at 575 °C in rev-vdW-DF2. Only bare C atoms and chains become graphite, so any other fragments can jam the face, and delay that by over 100 K. Each functional takes free Ni(tmeda)Cl2 at its own lowest spin, with 0 unpaired electrons in rev-vdW-DF2, but 2 in r²SCAN+rVV10 and 2 in RPBE. On the face they all began from rev-vdW-DF2's spin, so one that favours another may bind it too weakly, by up to several tenths of an eV. Near or below the simulated amounts of Ni* and Cl*, DFT's layers rebuild the face or react, so their saturation is unsure, and a real face may go on reacting.", "rev-vdW-DF2": 848.0, "r²SCAN+rVV10": 848.0, "optB88-vdW": 848.0, "RPBE": 723.0}, {"member": "NiCp(NO)", "note": "No temperature can be given in rev-vdW-DF2, optB88-vdW and RPBE. With shared crowding, 898 K. Any metal from the precursor by itself grows at this compound face's rates, though it would soon cover the face, so such growth may be false. The precursor's carbon has no sink in the model's main runs, so any that stays shuts the face, and limits the growth by assumption. A lack of deposition by the precursor alone, or a window's upper end, is therefore no sign that it's stable. In the other limit, if its carbon can also become graphite with no barrier, which may be too easy, the precursor alone still stops up to 650 °C in rev-vdW-DF2. Other residues, or fragments that don't reach bare C, can still shut the face, so that is no sign of stability either. Near or below the simulated amounts of N* and O*, DFT's layers rebuild the face or react, so their saturation is unsure, and a real face may go on reacting.", "r²SCAN+rVV10": 923.0}, {"member": "NiCp2", "note": "No temperature can be given in r²SCAN+rVV10 and RPBE. With shared crowding, none. Any metal from the precursor by itself grows at this compound face's rates, though it would soon cover the face, so such growth may be false. The precursor's carbon has no sink in the model's main runs, so any that stays shuts the face, and limits the growth by assumption. A lack of deposition by the precursor alone, or a window's upper end, is therefore no sign that it's stable. In the other limit, if its carbon can also become graphite with no barrier, which may be too easy, the precursor alone first goes on depositing at 625 °C in rev-vdW-DF2. Only bare C atoms and chains become graphite, so any other fragments can jam the face, and delay that by over 100 K.", "rev-vdW-DF2": 898.0, "optB88-vdW": 898.0}]}, {"quantity": "the width of the film's window of self-limited growth up to 400 °C, in K (25 for each temperature in it)", "methods_and_checks": ["Our own mean-field simulations of thermal ALD on one face of the film, every 25 °C from 50 to 650 °C, with rate constants from plane-wave DFT: rev-vdW-DF2's structures and vibrations, and each functional's single points. Doses are 10 Pa of the precursor for 2 s and 100 Pa of each co-reactant for 10 s. optB88-vdW is close kin to rev-vdW-DF2, and RPBE has no dispersion, which can give a molecule a false barrier to landing. The model has only the film's own surface and buries free carbon only where a quantity says so, so it can miss the decomposition that ends a real window. It assumes that by-products never return, so that an uphill cycle can run, that a dose of Si or B limits itself, and that just one layer of a compound film can react in a cycle, and mixes freely. It also assumes that H and a co-reactant's own species don't crowd the precursor's, though in DFT's layers they do. Many windows rest on that, so a note gives rev-vdW-DF2's value with shared crowding where it differs. Each cycle has its own list of steps, whose choice can change a carbon-bearing precursor's growth hundreds of times, and decide whether there is any. A full layer can jam, since a step's products need their whole size in it, which can give a false lack of growth. Growth can be very sensitive to those sizes: making one residue 7% smaller cut one cycle's a hundredfold, and giving fragments that differ only in H their own sizes, in place of one, moved some onsets by over 200 K, in several functionals alike. Growth counts as the film's where it's near its composition, the precursor doesn't go on depositing with its residues, and no one foreign solid stays favoured, with over one atom a nm² of its foreign elements on the face, through all the doses (in unlimited growth, the precursor's) of the last cycle, or of most of the last ones where they swing. One usually is after some dose, so a real film may be impure. Growth doesn't count as self-limited where a longer dose of the precursor, or of a co-reactant with Al or Zn, was found to raise the deposit steeply, to several layers. All four functionals put every checked deposition from a halide, a carbonyl or RuO4 too far uphill, by about half of its enthalpy's mean size, so a lack of growth, or etching, may be false even where they agree. This model missed our pass mark against published processes (70% of each outcome right, and temperatures within 50 K, better than guessing their median and 75% in order). So did an earlier version, whose cases guided its changes. It ran at its own doses, on flat faces, and is fitted to no case, but wasn't built blind to any. Growth counted, self-limited or not, at any temperature that the paper tried, unless one foreign solid stayed favoured. The figures are rev-vdW-DF2's. Its new cases are too few for a pass. Of 6 processes that grew the metal, it grew it in 3, but all of those are just old cases with one more dose. In 6 that grew an oxide or a nitride, it grew no metal, but nothing else either. For 7 precursors, its temperatures of decomposition were a mean 219 K from the published ones (42% of the absolute temperature; +162 K with its sign), or 120 K (23%; +40 K) if their carbon can become graphite, against 85 K for guessing their median. Many of the published ones are only upper bounds, and one is disputed. On the old cases, which are no test of the changes, it grew the metal in 19 of the 24 that did (RPBE in 4, and rev-vdW-DF2 in 2 if every adsorbate crowds every other), and wrongly in 3 of the 11 that didn't. It was off by 78 K (16%; +58 K) in 18 lowest reported temperatures of growth, against 47 K for guessing, and by 267 K (50%; +255 K) in 8 of decomposition, or 126 K (24%; +37 K) with graphite, against 86 K. Temperatures outside 50 to 650 °C count as those ends, and without graphite 9 of the 15 precursors didn't decompose below 650 °C. Most of the processes that grew the metal burn the ligands of Ru, Rh or Ir, and none confirms the model's growth from a chloride, or of a silicide or an aluminide. The model also missed our pass mark on published processes for Co, Cu, Ni, Pt, W and four nitrides, with no silicide or aluminide among them. They were listed beforehand, but the model was then changed after runs on closely related cycles, and a few weren't calculated. In rev-vdW-DF2 it grew the metal in 13 of 15 that did (7 if every adsorbate crowds every other, and 4 in RPBE), though two of those were only a Cu precursor's own decomposition. The count stayed at 13 until more of nitrogen's steps were added, which made it 14, but that came after these results had been seen, so the gain is no test. It grew the metal in just 2 of 12 more that had been set aside as poorer tests. It grew a conducting nitride in 2 of 10 that did, and only from 450 °C. Of 28 that gave an oxide, another nitride or nothing, it wrongly grew the conductor in 11 (4 with that crowding), and nothing in 14. With O₂ or O₃ as the only co-reactant, all 12 processes of Co, Cu, Ni and W really gave oxides, but it gave the metal in 7. It was off by a mean 122 K (23% of the absolute temperature; +89 K with its sign) in 11 lowest reported temperatures of growth, most of all on the nitrides, against 79 K for guessing their median. In 11 temperatures of decomposition, many only bounds and none on Cu or Ni, it was off by 264 K (51%; +264 K), or 135 K (26%; +84 K) with graphite, against 66 K. Those figures count as 650 °C the 2 that didn't grow below that, and the 7 that didn't decompose (1 with graphite)."], "members": [{"member": "Ni(CH2CHCH2)2", "note": "Any metal from the precursor by itself grows at this compound face's rates, though it would soon cover the face, so such growth may be false. The precursor's carbon has no sink in the model's main runs, so any that stays shuts the face, and limits the growth by assumption. A lack of deposition by the precursor alone, or a window's upper end, is therefore no sign that it's stable. In the other limit, if its carbon can also become graphite with no barrier, which may be too easy, the precursor alone first goes on depositing at 250 °C in rev-vdW-DF2. Only bare C atoms and chains become graphite, so any other fragments can jam the face, and delay that by over 100 K. At 225 °C in RPBE, where no growth is given, Ni starts to deposit within 200 more cycles, though perhaps not as the pure film. A functional was run so long at one temperature at most, so growth may start late at others too. Near or below the simulated amounts of Ni* and CH2CHCH2*, DFT's layers rebuild the face or react, so their saturation is unsure, and a real face may go on reacting.", "rev-vdW-DF2": 0.0, "r²SCAN+rVV10": 0.0, "optB88-vdW": 0.0, "RPBE": 0.0}, {"member": "Ni(CH2CHCH2)Cp", "note": "Any metal from the precursor by itself grows at this compound face's rates, though it would soon cover the face, so such growth may be false. The precursor's carbon has no sink in the model's main runs, so any that stays shuts the face, and limits the growth by assumption. A lack of deposition by the precursor alone, or a window's upper end, is therefore no sign that it's stable. In the other limit, if its carbon can also become graphite with no barrier, which may be too easy, the precursor alone first goes on depositing at 550 °C in rev-vdW-DF2. Only bare C atoms and chains become graphite, so any other fragments can jam the face, and delay that by over 100 K. At 250 °C in rev-vdW-DF2; 225 °C in optB88-vdW, where no growth is given, Ni starts to deposit within 200 more cycles, though perhaps not as the pure film. A functional was run so long at one temperature at most, so growth may start late at others too. In rev-vdW-DF2 at 350 °C a dose converts or removes nearly all of the main solid in the one layer within reach, so with a deeper reach it might go on.", "rev-vdW-DF2": 0.0, "r²SCAN+rVV10": 75.0, "optB88-vdW": 0.0, "RPBE": 0.0}, {"member": "Ni(CO)4", "note": "With shared crowding, 25 K. Any metal from the precursor by itself grows at this compound face's rates, though it would soon cover the face, so such growth may be false. The precursor's carbon has no sink in the model's main runs, so any that stays shuts the face, and limits the growth by assumption. A lack of deposition by the precursor alone, or a window's upper end, is therefore no sign that it's stable. In the other limit, if its carbon can also become graphite with no barrier, which may be too easy, the precursor alone first goes on depositing at 275 °C in rev-vdW-DF2. Only bare C atoms and chains become graphite, so any other fragments can jam the face, and delay that by over 100 K. Near or below the simulated amounts of Ni*, DFT's layers rebuild the face or react, so their saturation is unsure, and a real face may go on reacting.", "rev-vdW-DF2": 0.0, "r²SCAN+rVV10": 0.0, "optB88-vdW": 0.0, "RPBE": 0.0}, {"member": "Ni(EtCp)2", "note": "Any metal from the precursor by itself grows at this compound face's rates, though it would soon cover the face, so such growth may be false. The precursor's carbon has no sink in the model's main runs, so any that stays shuts the face, and limits the growth by assumption. A lack of deposition by the precursor alone, or a window's upper end, is therefore no sign that it's stable. In the other limit, if its carbon can also become graphite with no barrier, which may be too easy, the precursor alone first goes on depositing at 150 °C in rev-vdW-DF2. Only bare C atoms and chains become graphite, so any other fragments can jam the face, and delay that by over 100 K. Growth counts as self-limited at 500 to 525 °C in r²SCAN+rVV10, though it's unlimited at a lower temperature. Only thresholds tell the two apart, so it may still rise in step with the dose. At 100 °C in optB88-vdW, where no growth is given, Ni starts to deposit within 200 more cycles, though perhaps not as the pure film. A functional was run so long at one temperature at most, so growth may start late at others too. Near or below the simulated amounts of Ni*, DFT's layers rebuild the face or react, so their saturation is unsure, and a real face may go on reacting.", "rev-vdW-DF2": 0.0, "r²SCAN+rVV10": 0.0, "optB88-vdW": 0.0, "RPBE": 0.0}, {"member": "Ni(Me-amd)2", "note": "Any metal from the precursor by itself grows at this compound face's rates, though it would soon cover the face, so such growth may be false. As the precursor lands, a ligand already lets go of much of its hold on the metal, so its binding includes that, and its first barriers aren't those of the whole molecule. Whether a search finds such a form is partly chance, and can make similar precursors' binding differ by over 2 eV. The precursor's carbon has no sink in the model's main runs, so any that stays shuts the face, and limits the growth by assumption. A lack of deposition by the precursor alone, or a window's upper end, is therefore no sign that it's stable. In the other limit, if its carbon can also become graphite with no barrier, which may be too easy, the precursor alone first goes on depositing at 325 °C in rev-vdW-DF2. Only bare C atoms and chains become graphite, so any other fragments can jam the face, and delay that by over 100 K. In rev-vdW-DF2 at 400 °C a dose converts or removes nearly all of the main solid in the one layer within reach, so with a deeper reach it might go on. Near or below the simulated amounts of Ni*, DFT's layers rebuild the face or react, so their saturation is unsure, and a real face may go on reacting.", "rev-vdW-DF2": 0.0, "r²SCAN+rVV10": 0.0, "optB88-vdW": 0.0, "RPBE": 0.0}, {"member": "Ni(PF3)4", "rev-vdW-DF2": 0.0, "r²SCAN+rVV10": 0.0, "optB88-vdW": 0.0, "RPBE": 0.0}, {"member": "Ni(acac)2", "note": "The precursor's carbon has no sink in the model's main runs, so any that stays shuts the face, and limits the growth by assumption. A lack of deposition by the precursor alone, or a window's upper end, is therefore no sign that it's stable. In the other limit, if its carbon can also become graphite with no barrier, which may be too easy, the precursor alone still stops up to 650 °C in rev-vdW-DF2. Other residues, or fragments that don't reach bare C, can still shut the face, so that is no sign of stability either. Near or below the simulated amounts of O*, DFT's layers rebuild the face or react, so their saturation is unsure, and a real face may go on reacting.", "rev-vdW-DF2": 0.0, "r²SCAN+rVV10": 0.0, "optB88-vdW": 0.0, "RPBE": 0.0}, {"member": "Ni(dmap)2", "note": "Any metal from the precursor by itself grows at this compound face's rates, though it would soon cover the face, so such growth may be false. The precursor's carbon has no sink in the model's main runs, so any that stays shuts the face, and limits the growth by assumption. A lack of deposition by the precursor alone, or a window's upper end, is therefore no sign that it's stable. In the other limit, if its carbon can also become graphite with no barrier, which may be too easy, the precursor alone still stops up to 650 °C in rev-vdW-DF2. Other residues, or fragments that don't reach bare C, can still shut the face, so that is no sign of stability either. Near or below the simulated amounts of O*, DFT's layers rebuild the face or react, so their saturation is unsure, and a real face may go on reacting.", "rev-vdW-DF2": 0.0, "r²SCAN+rVV10": 0.0, "optB88-vdW": 0.0, "RPBE": 0.0}, {"member": "Ni(iPr-amd)2", "note": "Any metal from the precursor by itself grows at this compound face's rates, though it would soon cover the face, so such growth may be false. As the precursor lands, a ligand already lets go of much of its hold on the metal, so its binding includes that, and its first barriers aren't those of the whole molecule. Whether a search finds such a form is partly chance, and can make similar precursors' binding differ by over 2 eV. The precursor's carbon has no sink in the model's main runs, so any that stays shuts the face, and limits the growth by assumption. A lack of deposition by the precursor alone, or a window's upper end, is therefore no sign that it's stable. Only bare C atoms and chains become graphite, so any other fragments can jam the face, and delay that by over 100 K.", "rev-vdW-DF2": 0.0, "r²SCAN+rVV10": 0.0, "optB88-vdW": 0.0, "RPBE": 0.0}, {"member": "Ni(iPr-dad)2", "note": "Any metal from the precursor by itself grows at this compound face's rates, though it would soon cover the face, so such growth may be false. The precursor's carbon has no sink in the model's main runs, so any that stays shuts the face, and limits the growth by assumption. A lack of deposition by the precursor alone, or a window's upper end, is therefore no sign that it's stable. In the other limit, if its carbon can also become graphite with no barrier, which may be too easy, the precursor alone first goes on depositing at 400 °C in rev-vdW-DF2. Only bare C atoms and chains become graphite, so any other fragments can jam the face, and delay that by over 100 K.", "rev-vdW-DF2": 0.0, "r²SCAN+rVV10": 0.0, "optB88-vdW": 0.0, "RPBE": 0.0}, {"member": "Ni(tmeda)Cl2", "note": "Any metal from the precursor by itself grows at this compound face's rates, though it would soon cover the face, so such growth may be false. The precursor's carbon has no sink in the model's main runs, so any that stays shuts the face, and limits the growth by assumption. A lack of deposition by the precursor alone, or a window's upper end, is therefore no sign that it's stable. In the other limit, if its carbon can also become graphite with no barrier, which may be too easy, the precursor alone first goes on depositing at 575 °C in rev-vdW-DF2. Only bare C atoms and chains become graphite, so any other fragments can jam the face, and delay that by over 100 K. Each functional takes free Ni(tmeda)Cl2 at its own lowest spin, with 0 unpaired electrons in rev-vdW-DF2, but 2 in r²SCAN+rVV10 and 2 in RPBE. On the face they all began from rev-vdW-DF2's spin, so one that favours another may bind it too weakly, by up to several tenths of an eV. Growth counts as self-limited at 650 °C in RPBE, though it's unlimited at a lower temperature. Only thresholds tell the two apart, so it may still rise in step with the dose. Near or below the simulated amounts of Ni* and Cl*, DFT's layers rebuild the face or react, so their saturation is unsure, and a real face may go on reacting.", "rev-vdW-DF2": 0.0, "r²SCAN+rVV10": 50.0, "optB88-vdW": 0.0, "RPBE": 0.0}, {"member": "NiCl2", "note": "For this halide the functionals may err downhill. rev-vdW-DF2's enthalpy of NiCl2(g) → Ni(s) + Cl2(g) at 25 °C is 0.29 eV, 63% under CCSD(T)'s 0.78 (which uses the metal's measured sublimation), and optB88-vdW's is near it. So their growth, above all by the precursor alone, may be false or begin too cold. Any metal from the precursor by itself grows at this compound face's rates, though it would soon cover the face, so such growth may be false. In rev-vdW-DF2 NiCl2's dose is over 10,000 times its vapour pressure at 50 to 275 °C, so it would probably just condense there. The model doesn't let it, so any growth there may be false. At 200 °C in r²SCAN+rVV10, where no growth is given, Ni starts to deposit within 200 more cycles, though perhaps not as the pure film. A functional was run so long at one temperature at most, so growth may start late at others too. In rev-vdW-DF2 at 275 to 400 °C a dose converts or removes nearly all of the main solid in the one layer within reach, so with a deeper reach it might go on. Near or below the simulated amounts of Ni* and Cl*, DFT's layers rebuild the face or react, so their saturation is unsure, and a real face may go on reacting.", "rev-vdW-DF2": 0.0, "r²SCAN+rVV10": 25.0, "optB88-vdW": 0.0, "RPBE": 0.0}, {"member": "NiCp(NO)", "note": "Any metal from the precursor by itself grows at this compound face's rates, though it would soon cover the face, so such growth may be false. The precursor's carbon has no sink in the model's main runs, so any that stays shuts the face, and limits the growth by assumption. A lack of deposition by the precursor alone, or a window's upper end, is therefore no sign that it's stable. In the other limit, if its carbon can also become graphite with no barrier, which may be too easy, the precursor alone still stops up to 650 °C in rev-vdW-DF2. Other residues, or fragments that don't reach bare C, can still shut the face, so that is no sign of stability either. Near or below the simulated amounts of N* and O*, DFT's layers rebuild the face or react, so their saturation is unsure, and a real face may go on reacting.", "rev-vdW-DF2": 0.0, "r²SCAN+rVV10": 0.0, "optB88-vdW": 0.0, "RPBE": 0.0}, {"member": "NiCp2", "note": "Any metal from the precursor by itself grows at this compound face's rates, though it would soon cover the face, so such growth may be false. The precursor's carbon has no sink in the model's main runs, so any that stays shuts the face, and limits the growth by assumption. A lack of deposition by the precursor alone, or a window's upper end, is therefore no sign that it's stable. In the other limit, if its carbon can also become graphite with no barrier, which may be too easy, the precursor alone first goes on depositing at 625 °C in rev-vdW-DF2. Only bare C atoms and chains become graphite, so any other fragments can jam the face, and delay that by over 100 K. In rev-vdW-DF2 at 400 °C a dose converts or removes nearly all of the main solid in the one layer within reach, so with a deeper reach it might go on.", "rev-vdW-DF2": 0.0, "r²SCAN+rVV10": 100.0, "optB88-vdW": 0.0, "RPBE": 0.0}], "agreement": {"margin": 25.0, "all methods but RPBE": {"on_each_member's_sign": {"agree": 0, "disagree": 0, "too_close_to_tell": 14}, "on_each_pair's_order": {"agree": 0, "disagree": 0, "too_close_to_tell": 91}}, "all methods": {"on_each_member's_sign": {"agree": 0, "disagree": 0, "too_close_to_tell": 14}, "on_each_pair's_order": {"agree": 0, "disagree": 0, "too_close_to_tell": 91}}, "r²SCAN+rVV10 against rev-vdW-DF2": {"on_each_member's_sign": {"agree": 0, "disagree": 0, "too_close_to_tell": 14}, "on_each_pair's_order": {"agree": 0, "disagree": 0, "too_close_to_tell": 91}, "mean_difference": 17.9, "mean_absolute_difference_as_percent_of_the_mean_size": null, "mean_absolute_difference_in_changes_between_members_as_percent_of_their_mean_size": null}, "optB88-vdW against rev-vdW-DF2": {"on_each_member's_sign": {"agree": 0, "disagree": 0, "too_close_to_tell": 14}, "on_each_pair's_order": {"agree": 0, "disagree": 0, "too_close_to_tell": 91}, "mean_difference": 0.0, "mean_absolute_difference_as_percent_of_the_mean_size": null, "mean_absolute_difference_in_changes_between_members_as_percent_of_their_mean_size": null}, "RPBE against rev-vdW-DF2": {"on_each_member's_sign": {"agree": 0, "disagree": 0, "too_close_to_tell": 14}, "on_each_pair's_order": {"agree": 0, "disagree": 0, "too_close_to_tell": 91}, "mean_difference": 0.0, "mean_absolute_difference_as_percent_of_the_mean_size": null, "mean_absolute_difference_in_changes_between_members_as_percent_of_their_mean_size": null}}}]}